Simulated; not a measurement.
{"material": "amorphous Si₇₉Mg₂₁ oxynitride with 8% N", "family": "silicate, aluminate and oxynitride glasses", "design": {"Al": 0, "Mg": 21, "Sr": 0, "La": 0, "Y": 0, "Sc": 0, "Ta": 0, "Ti": 0, "nitrogen": 8}, "nominal_atomic_percent": {"Si": 29.03, "Mg": 7.72, "O": 58.19, "N": 5.06}, "method": "One small cell of this glass, which a learned potential quenched from the melt. r²SCAN in the DFT code relaxed the atoms without spin, in a cell whose volume the potential had set, and HSE06 was run on the result. A gap lies between a cell's highest filled and lowest empty levels at Γ, so tail and defect states count. The formation energy is from the elements' crystals and O₂ and N₂ molecules, with no correction. The quench is many orders of magnitude faster than any real melt's, and the glass has no hydrogen or pores, so a deposited film may be denser or lighter. This composition may crystallise, unmix or lose nitrogen when it is really melted.", "check_against_measurements": "None of these values has been checked against measurements.", "atoms_in_the_cell": {"Mg": 6, "N": 4, "O": 46, "Si": 23}, "shows_crystalline_order": false, "formation_energy_ev_per_atom": -2.708, "r2scan_gap_ev": 3.805, "hse06_gap_ev": 4.807, "relaxation": {"converged": true, "steps": 8, "energy_change_ev": -0.099, "largest_force_left_ev_per_angstrom": 0.015}, "structure_from_the_learned_potential": {"cubic_cell_side_angstrom": 10.276, "positions_angstrom": {"Mg": [[9.611, 1.145, 7.534], [6.377, 0.442, 6.01], [10.007, 9.016, 5.191], [0.182, 8.135, 7.71], [0.433, 9.937, 2.16], [2.9, 3.496, 5.819]], "N": [[2.633, 1.787, 4.89], [6.416, 6.336, 5.73], [8.875, 3.336, 3.448], [7.232, 1.042, 10.189]], "O": [[5.918, 3.173, 9.19], [5.389, 10.244, 8.689], [8.752, 4.977, 5.892], [0.524, 10.001, 8.352], [0.608, 3.415, 5.182], [4.044, 4.864, 5.247], [5.824, 3.886, 6.776], [2.936, 9.084, 8.625], [1.346, 9.544, 0.569], [8.965, 0.928, 1.952], [4.88, 8.079, 9.993], [7.192, 1.625, 4.826], [10.176, 4.954, 9.66], [6.184, 8.797, 4.73], [7.031, 6.731, 0.403], [4.481, 10.276, 3.352], [8.904, 7.714, 6.351], [7.765, 6.243, 8.123], [0.023, 0.763, 5.646], [10.097, 8.414, 3.309], [2.363, 9.502, 4.431], [3.472, 3.051, 7.84], [6.838, 9.798, 2.254], [10.09, 5.704, 3.859], [9.688, 7.347, 9.512], [2.61, 1.185, 9.545], [3.931, 7.537, 5.223], [0.836, 2.854, 8.749], [2.001, 7.032, 3.631], [6.706, 2.198, 2.298], [4.354, 5.295, 8.631], [8.742, 2.648, 8.618], [6.386, 4.1, 4.163], [1.276, 7.9, 6.074], [8.231, 3.596, 0.371], [5.359, 7.794, 2.341], [0.425, 6.539, 1.522], [0.657, 1.535, 3.178], [4.481, 0.191, 5.98], [5.222, 8.119, 7.355], [4.424, 5.85, 0.87], [7.701, 0.404, 7.504], [2.087, 6.338, 9.76], [7.607, 8.764, 9.252], [0.201, 2.853, 0.989], [2.873, 3.836, 10.218]], "Si": [[2.413, 7.941, 4.926], [5.415, 7.714, 5.792], [3.541, 0.387, 4.711], [7.974, 7.208, 9.413], [3.407, 5.37, 9.979], [7.392, 2.662, 9.637], [4.94, 3.864, 8.106], [7.011, 10.225, 8.893], [7.222, 2.782, 3.758], [4.53, 8.871, 8.626], [9.795, 3.398, 9.818], [5.621, 4.809, 5.404], [8.002, 6.35, 6.474], [1.8, 10.029, 9.4], [5.66, 9.167, 3.177], [9.753, 2.349, 2.342], [9.62, 4.379, 4.63], [7.346, 0.888, 1.595], [0.485, 6.932, 3.076], [0.978, 1.782, 4.795], [5.469, 7.11, 0.858], [2.404, 2.708, 9.122], [0.513, 6.295, 10.233]]}}, "structure_relaxed_by_dft": {"cubic_cell_side_angstrom": 10.276, "positions_angstrom": {"Mg": [[9.623, 1.154, 7.516], [6.354, 0.493, 6.042], [9.975, 9.005, 5.17], [0.194, 8.147, 7.709], [0.443, 9.93, 2.138], [2.88, 3.511, 5.762]], "N": [[2.628, 1.774, 4.906], [6.404, 6.325, 5.743], [8.876, 3.323, 3.465], [7.26, 1.054, 10.193]], "O": [[5.935, 3.175, 9.166], [5.414, 10.251, 8.704], [8.745, 4.972, 5.901], [0.538, 10.015, 8.345], [0.607, 3.407, 5.19], [4.025, 4.879, 5.224], [5.805, 3.867, 6.75], [2.949, 9.087, 8.603], [1.36, 9.523, 0.547], [8.942, 0.929, 1.984], [4.893, 8.079, 9.97], [7.187, 1.628, 4.824], [10.173, 4.944, 9.687], [6.183, 8.788, 4.723], [7.031, 6.732, 0.394], [4.474, 10.26, 3.381], [8.879, 7.725, 6.349], [7.773, 6.237, 8.127], [10.272, 0.753, 5.621], [10.109, 8.406, 3.292], [2.333, 9.5, 4.468], [3.466, 3.059, 7.831], [6.823, 9.805, 2.252], [10.105, 5.717, 3.904], [9.709, 7.338, 9.518], [2.617, 1.191, 9.546], [3.913, 7.556, 5.267], [0.844, 2.852, 8.737], [2.02, 7.026, 3.641], [6.688, 2.211, 2.304], [4.363, 5.298, 8.628], [8.752, 2.653, 8.616], [6.372, 4.102, 4.163], [1.238, 7.879, 6.068], [8.233, 3.613, 0.376], [5.353, 7.797, 2.33], [0.45, 6.503, 1.54], [0.656, 1.532, 3.163], [4.481, 0.177, 5.999], [5.272, 8.133, 7.353], [4.425, 5.857, 0.872], [7.702, 0.424, 7.519], [2.09, 6.345, 9.762], [7.64, 8.764, 9.237], [0.188, 2.788, 0.959], [2.874, 3.852, 10.21]], "Si": [[2.394, 7.939, 4.941], [5.413, 7.724, 5.787], [3.529, 0.364, 4.745], [7.98, 7.203, 9.414], [3.419, 5.378, 9.973], [7.403, 2.682, 9.641], [4.937, 3.864, 8.093], [7.029, 10.226, 8.907], [7.213, 2.784, 3.76], [4.549, 8.888, 8.605], [9.798, 3.382, 9.809], [5.593, 4.814, 5.394], [7.989, 6.353, 6.472], [1.817, 10.032, 9.389], [5.65, 9.17, 3.178], [9.745, 2.341, 2.344], [9.616, 4.373, 4.638], [7.329, 0.905, 1.605], [0.506, 6.929, 3.091], [0.979, 1.762, 4.785], [5.469, 7.121, 0.85], [2.412, 2.714, 9.122], [0.522, 6.282, 10.249]]}}, "run_times": ["a learned potential's quench at 7 K/ps in LAMMPS, 4 melts to a run, 4 runs (400 atoms): 4,902 to 4,973 s each on 4 vCPUs (AMD EPYC).", "a learned potential's quench of 6 small cells in LAMMPS (79 atoms): 225 s on 4 vCPUs (AMD EPYC).", "r²SCAN relaxation, 6 runs (79 atoms): 14 to 69 s each on 16 vCPUs (AMD EPYC, Intel Xeon).", "r²SCAN single point, 6 runs (79 atoms): 6 to 14 s each on 16 vCPUs (AMD EPYC, Intel Xeon).", "HSE06 single point, 6 runs (79 atoms): 14 to 55 s each on 16 vCPUs (AMD EPYC, Intel Xeon)."]}